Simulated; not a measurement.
{"property": "local vibrational modes of a defect", "host": "bixbyite Y₂O₃", "formula": "Y2O3", "defect": "Ge on a site of Y paired with N on a site of O", "symbol": "Ge_Y–N_O", "charge": "+3", "space_group_of_the_host": "Ia-3", "series": ["Local modes of N on a site of O paired with another defect, in bixbyite Y₂O₃", "Local modes of Ge_Y–N_O in bixbyite Y₂O₃, by charge", "Local modes of Ge_Y–N_O(+3) across hosts"], "method": "Every value is calculated by DFT, and not measured, in the plane-wave PAW program VASP 6.6.1, and is in the meta-GGA r²SCAN unless it's under another method's name. The cell has 80 sites, on the lattice of r²SCAN in our DFT code, with one mean-value k-point, a cutoff of 500 eV and the PAW files Ge_d, N_GW_new, O_GW_new and Y_sv. Its charge has a uniform background, and its forces no correction for that. Each run began with a rough one in PBEsol, from neutral atoms, whose mismatch in charge can set off a BRMIX warning there. The form and spin that it starts from were the lowest at this charge in HSE06, in a search of many sites, shapes and spins in our DFT code, on an earlier build, in which this charge is stable for some Fermi levels. That leaves out states whose carrier spreads into the host's bands. Such a search misses a lower form in about 4% of cases. r²SCAN relaxed that start, and moved the light atom (N#1) by ±0.02 Å along three axes. The other force constants began as the perfect supercell's in r²SCAN, with guessed springs for new bonds. Those that a local mode needs were then calculated, by further moves along it, until at least 95% of it lay along calculated moves. That analysis is by our own code. To compare methods, the screened hybrid HSE06 and the GGAs PBEsol and RPBE were each set to relax the defect in that cell, and to move it there along the highest of those modes, up to three (only the highest of a degenerate set), allowing for a small change in their shape. All keep that one lattice. Each method's own would change its values. There is no dispersion term, spin–orbit coupling, temperature or zero-point expansion of the lattice.", "lab_check": "For modes of heavier atoms, r²SCAN passed a check against 45 measured lines in semiconductors, with none in an oxide. It found no mode for one. Its harmonic values of the rest were 2.0% off on average and 9% at worst, and its changes between defects in one host were 8% off, with the right sign in 269 of the 270 that were over 3%. HSE06 was about 2% off, and PBEsol and RPBE 3 to 4% too low. Over both H and heavier atoms, 45 isotope shifts were 4.6% off. Most of the measured lines were read in abstracts, reviews and tables, and no mode in a gap of the host's bands was among them.", "known_error": "In 95 defects in oxides, nitrides and other crystals with wide gaps, a cell of about twice this size changed local modes by 0.5% on average and 2.6% at most, but for one that relaxed otherwise. A 2×2×2 k-mesh changed those of about 120 defects by 0.2% on average and 3% at most. Harder PAW files at 950 eV changed 115 defects' modes by 0.5% on average and 7% at most. Moving every atom changed three defects' by at most 0.2%. A mode near a band's edge can count as local in one cell and not in another, and one can be missed if it's weakly localised, above all in a gap, or if it lies mostly on a displaced neighbour. Under 1,000 cm⁻¹ HSE06's values, which come from its forces, are now and then rough. ", "definitions": "A local mode here lies outside the perfect crystal's phonon bands (over 1% above their top, or in a gap and 2.5% clear of them), and has at least 30% of its kinetic energy on the light atoms and their neighbours. The defect's other atoms may have modes of their own, which are given apart, and only where they were calculated and lie over 2% above the bands. The point group is that of the atoms within about 3 Å of the defect, to 0.05 Å. Modes that it makes degenerate are given as one, at their mean, since the cell's shape and its k-points can split them, and can lower the point group too. Wavenumbers are harmonic unless they're called anharmonic, and are for each element's commonest isotope. Whether a mode shows in infrared absorption or Raman scattering isn't calculated. A light atom's force constants and own wavenumbers are with every other atom held, along its three principal axes, and aren't lines of a spectrum. Its quartiles are those of the wavenumbers among which its kinetic energy along that axis is shared once all atoms move. Inside the host's bands these are rough, since they rest mostly on the perfect crystal's force constants, and are no sharp lines. A small v is a vacancy.", "notes": ["HSE06 has no value for a mode that may mix strongly with others in that method, or that it found unstable."], "structure_in_r²SCAN": {"shape": "One Ge lies 0.52 Å from a 6-fold site of Y, with 4 O at 1.86 to 1.95 Å and 1 N at 1.90 Å. One N lies between the sites, with 1 O at 1.37 Å, 1 Ge at 1.90 Å and 1 Y at 3.08 Å. A 4-fold site of O is empty, 2.63 Å from the Ge and 1.49 Å from the N. Those two atoms are 1.90 Å apart.", "point_group": "C1", "atoms_Å": {"N#1": "0.000 0.000 0.000", "O#2": "0.376 0.835 -1.014", "Ge#3": "-1.901 -0.003 -0.081", "Y#4": "1.662 0.120 2.596"}, "largest_force_left_eV/Å": 0.009}, "electrons_in_r²SCAN": {"net_spin_μB": 1, "moments_in_the_atoms'_spheres_μB": {"N#1": 0.53, "O#2": 0.2}, "least_gap_within_one_spin_at_the_k_point_eV": 2.04, "energies_of_other_net_spins_above_it_unrelaxed_eV": {"3 μB": 4.09}}, "top_of_the_host's_phonon_bands_in_r²SCAN": "619 cm⁻¹, from the force constants of a perfect cell of 160 sites. Those lack the long-range field of the longest longitudinal optical waves, which may lie higher, or in a gap. Without that field a gap among the optical bands can also close, and a mode in it then isn't listed.", "local_modes": [{"r²SCAN_wavenumber_cm⁻¹": 1078, "degeneracy": 1, "lies": "74% above the host's phonon bands", "motion": "It mainly stretches O#2–N#1.", "shares_of_its_kinetic_energy": {"N#1": 0.52, "O#2": 0.48}, "moves_for_a_longest_of_1": {"N#1": "-0.39 -0.59 0.71", "O#2": "0.32 0.53 -0.66"}, "changes_of_bonds_with_those_moves": {"N#1–O#2": 1.89, "N#1–Ge#3": -0.38, "N#1–Y#4": -0.37}, "direction_of_N#1's_move": "13° from a ⟨111⟩ direction", "isotopes_in_r²SCAN": [{"change": "¹⁵N in place of ¹⁴N at N#1", "wavenumber_cm⁻¹": 1060, "shift_cm⁻¹": -18.6}, {"change": "¹⁸O in place of ¹⁶O at O#2", "wavenumber_cm⁻¹": 1049, "shift_cm⁻¹": -29.0}], "by_method_cm⁻¹": {"r²SCAN": 1078, "HSE06": 1161, "PBEsol": 1091, "RPBE": 1062}, "methods'_range_as_%_of_their_mean": 9.0}, {"r²SCAN_wavenumber_cm⁻¹": 638, "degeneracy": 1, "lies": "3% above the host's phonon bands, but so near them that the longest longitudinal optical waves, which the cell lacks, may reach it", "motion": "It mainly stretches Ge#3–N#1.", "shares_of_its_kinetic_energy": {"N#1": 0.67, "Ge#3": 0.12, "O#2": 0.02}, "moves_for_a_longest_of_1": {"N#1": "0.95 -0.17 0.26", "O#2": "-0.10 0.07 -0.12", "Ge#3": "-0.19 -0.01 0.00"}, "changes_of_bonds_with_those_moves": {"N#1–O#2": 0.14, "N#1–Ge#3": 1.15, "N#1–Y#4": -0.71}, "direction_of_N#1's_move": "18° from a ⟨100⟩ direction", "isotopes_in_r²SCAN": [{"change": "¹⁵N in place of ¹⁴N at N#1", "wavenumber_cm⁻¹": 627, "shift_cm⁻¹": -10.8}], "by_method_cm⁻¹": {"r²SCAN": 638, "PBEsol": 619, "RPBE": 618}, "methods'_range_as_%_of_their_mean": 3.2}], "light_atoms_in_r²SCAN": [{"atom": "N#1", "neighbours_Å": {"O#2": 1.366, "Ge#3": 1.903, "Y#4": 3.084}, "principal_axes": [{"axis": "-0.46 -0.56 0.68", "force_constant_eV/Å²": 33.1, "own_wavenumber_cm⁻¹": 802, "quartiles_cm⁻¹": [270, 1080, 1080]}, {"axis": "-0.89 0.27 -0.38", "force_constant_eV/Å²": 17.4, "own_wavenumber_cm⁻¹": 581, "quartiles_cm⁻¹": [610, 640, 640]}, {"axis": "-0.03 0.78 0.62", "force_constant_eV/Å²": 2.39, "own_wavenumber_cm⁻¹": 215, "quartiles_cm⁻¹": [150, 190, 240]}]}], "bonds_by_method_Å": {"N#1–O#2": {"r²SCAN": 1.366, "HSE06": 1.347, "PBEsol": 1.356, "RPBE": 1.37}}, "host_crystal": {"primitive_cell_Å": ["5.3045 5.3045 5.3045", "5.3045 -5.3045 -5.3045", "-5.3045 5.3045 -5.3045"], "supercell_matrices": {"80 sites": [[1, 0, 1], [0, 1, 1], [-1, -1, 0]]}}, "run_times": ["r²SCAN relaxation, force constants and local modes, in VASP, in the small cell (80 atoms): 6,287 s on 16 vCPUs (Intel Xeon).", "HSE06 relaxation and displacements, in VASP, in the small cell (80 atoms): 7,004 s on 32 vCPUs (AMD EPYC).", "PBEsol relaxation and displacements, in VASP, in the small cell (80 atoms): 1,203 s on 16 vCPUs (AMD EPYC).", "RPBE relaxation and displacements, in VASP, in the small cell (80 atoms): 1,639 s on 16 vCPUs (AMD EPYC).", "r²SCAN single point at another spin, in VASP, in the small cell (80 atoms): 278 s on 16 vCPUs (Intel Xeon)."]}